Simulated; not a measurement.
{"series": "Ta clusters on bare TaC(100)", "what_changes": "the number of atoms", "about": "These values are gathered from the members' own records, and the series may have further members that aren't given here. A pair of members is compared in the methods that have both. The methods disagree on it if two put it in opposite orders, each by more than any stated margin, and it's otherwise too close to tell if one is within that margin. Signs are counted likewise. A percentage is null where the mean size is within the margin. Agreement between methods doesn't show that they're right.", "quantities": [{"quantity": "binding of the last atom, against a lone adatom, in eV", "methods_and_checks": ["Slab DFT in our DFT code, on the lowest flat and heaped clusters that a search with learned potentials and DFT found. Each semilocal method relaxed those, and any hybrid's or VASP's values are single points. A positive binding is a gain. One that breaks or much stretches a bond of the slab counts as reacted, and is used only where no other was found, or where most clusters react. A cluster is heaped if an atom sits on top of others, or stands over 1.2 Å above one and clearly further from the slab, so an upright one counts. Any other is called flat, and can be tilted, puckered or even three-dimensional. Either may be a saddle. This method missed our own marks against measurements. In r²SCAN+rVV10, dimers' binding on metals had a median error of 47% (0.09 eV; always guessing the measured median gives 34%), too strong in 6 of 14, with the right sign in 10 of 11 changes over 0.1 eV. Lone atoms' binding, nearly all on metals, had a median error of 26% (0.53 eV; always guessing the measured median gives 15%), too strong in 21 of 26, with the right sign in 48 of 62 changes over 0.1 eV. Whether the flat cluster of six is the lower gave the observed wetting in 50 of 59 pairs, and wrongly said 'wets' in 9 and 'does not wet' in 0, while guessing that metals alone are wetted gets 50. No nitride, silica or passivated face was among these. The search can miss a form's lowest cluster, and the slab, its mesh or a sheet's cell can be too small. A search of twice the effort from another seed, on 25 random pairs whose surface mostly stays intact, ended over 0.1 eV lower for 8 of 129 structures and as much higher for 1 (by at most 1.2 eV, or 11% of that one's binding against free atoms). It found 6 forms that the first hadn't, and missed 3. With a denser mesh (and a metal one layer thicker) or a wider sheet, the binding per atom of 12 clusters of four against free atoms moved by at most 0.09 eV (2%). Heaped less flat moved by at most 0.11 eV (10% of its mean size), but for one case whose new search missed the lowest heap, by 2.0 eV."], "members": [{"member": "2 atoms", "note": "Its own record lists doubts.", "r²SCAN+rVV10": 1.87, "RPBE": 1.94, "PBEsol": 2.18}, {"member": "3 atoms", "note": "Its own record lists doubts.", "r²SCAN+rVV10": 1.66, "RPBE": 1.62, "PBEsol": 1.78}, {"member": "4 atoms", "note": "Its own record lists doubts.", "r²SCAN+rVV10": 3.41, "RPBE": 3.27, "PBEsol": 3.57}, {"member": "5 atoms", "note": "Its own record lists doubts.", "r²SCAN+rVV10": 1.43, "RPBE": 1.4, "PBEsol": 1.4}, {"member": "6 atoms", "note": "Its own record lists doubts.", "r²SCAN+rVV10": 2.77, "RPBE": 2.56, "PBEsol": 2.92}], "agreement": {"margin": 0.05, "all methods": {"on_each_member's_sign": {"agree": 5, "disagree": 0}, "on_each_pair's_order": {"agree": 10, "disagree": 0}}, "RPBE against r²SCAN+rVV10": {"on_each_member's_sign": {"agree": 5, "disagree": 0}, "on_each_pair's_order": {"agree": 10, "disagree": 0}, "mean_difference": -0.07, "mean_absolute_difference_as_percent_of_the_mean_size": 4.4, "mean_absolute_difference_in_changes_between_members_as_percent_of_their_mean_size": 13.2}, "PBEsol against r²SCAN+rVV10": {"on_each_member's_sign": {"agree": 5, "disagree": 0}, "on_each_pair's_order": {"agree": 10, "disagree": 0}, "mean_difference": 0.142, "mean_absolute_difference_as_percent_of_the_mean_size": 6.9, "mean_absolute_difference_in_changes_between_members_as_percent_of_their_mean_size": 14.2}}}, {"quantity": "energy per atom over the bulk metal, in eV", "methods_and_checks": ["Slab DFT in our DFT code, on the lowest flat and heaped clusters that a search with learned potentials and DFT found. Each semilocal method relaxed those, and any hybrid's or VASP's values are single points. A positive binding is a gain. One that breaks or much stretches a bond of the slab counts as reacted, and is used only where no other was found, or where most clusters react. A cluster is heaped if an atom sits on top of others, or stands over 1.2 Å above one and clearly further from the slab, so an upright one counts. Any other is called flat, and can be tilted, puckered or even three-dimensional. Either may be a saddle. This method missed our own marks against measurements. In r²SCAN+rVV10, dimers' binding on metals had a median error of 47% (0.09 eV; always guessing the measured median gives 34%), too strong in 6 of 14, with the right sign in 10 of 11 changes over 0.1 eV. Lone atoms' binding, nearly all on metals, had a median error of 26% (0.53 eV; always guessing the measured median gives 15%), too strong in 21 of 26, with the right sign in 48 of 62 changes over 0.1 eV. Whether the flat cluster of six is the lower gave the observed wetting in 50 of 59 pairs, and wrongly said 'wets' in 9 and 'does not wet' in 0, while guessing that metals alone are wetted gets 50. No nitride, silica or passivated face was among these. The search can miss a form's lowest cluster, and the slab, its mesh or a sheet's cell can be too small. A search of twice the effort from another seed, on 25 random pairs whose surface mostly stays intact, ended over 0.1 eV lower for 8 of 129 structures and as much higher for 1 (by at most 1.2 eV, or 11% of that one's binding against free atoms). It found 6 forms that the first hadn't, and missed 3. With a denser mesh (and a metal one layer thicker) or a wider sheet, the binding per atom of 12 clusters of four against free atoms moved by at most 0.09 eV (2%). Heaped less flat moved by at most 0.11 eV (10% of its mean size), but for one case whose new search missed the lowest heap, by 2.0 eV."], "members": [{"member": "2 atoms", "note": "Its own record lists doubts.", "r²SCAN+rVV10": 2.14, "RPBE": 2.02, "PBEsol": 2.06}, {"member": "3 atoms", "note": "Its own record lists doubts.", "r²SCAN+rVV10": 1.9, "RPBE": 1.8, "PBEsol": 1.83}, {"member": "4 atoms", "note": "Its own record lists doubts.", "r²SCAN+rVV10": 1.34, "RPBE": 1.28, "PBEsol": 1.27}, {"member": "5 atoms", "note": "Its own record lists doubts.", "r²SCAN+rVV10": 1.4, "RPBE": 1.34, "PBEsol": 1.37}, {"member": "6 atoms", "note": "Its own record lists doubts.", "r²SCAN+rVV10": 1.22, "RPBE": 1.19, "PBEsol": 1.18}], "agreement": {"margin": 0.04, "all methods": {"on_each_member's_sign": {"agree": 5, "disagree": 0}, "on_each_pair's_order": {"agree": 10, "disagree": 0}}, "RPBE against r²SCAN+rVV10": {"on_each_member's_sign": {"agree": 5, "disagree": 0}, "on_each_pair's_order": {"agree": 10, "disagree": 0}, "mean_difference": -0.074, "mean_absolute_difference_as_percent_of_the_mean_size": 4.6, "mean_absolute_difference_in_changes_between_members_as_percent_of_their_mean_size": 9.2}, "PBEsol against r²SCAN+rVV10": {"on_each_member's_sign": {"agree": 5, "disagree": 0}, "on_each_pair's_order": {"agree": 10, "disagree": 0}, "mean_difference": -0.058, "mean_absolute_difference_as_percent_of_the_mean_size": 3.6, "mean_absolute_difference_in_changes_between_members_as_percent_of_their_mean_size": 5.4}}}, {"quantity": "heaped less flat, for the whole cluster (positive if flat is lower), in eV", "methods_and_checks": ["Slab DFT in our DFT code, on the lowest flat and heaped clusters that a search with learned potentials and DFT found. Each semilocal method relaxed those, and any hybrid's or VASP's values are single points. A positive binding is a gain. One that breaks or much stretches a bond of the slab counts as reacted, and is used only where no other was found, or where most clusters react. A cluster is heaped if an atom sits on top of others, or stands over 1.2 Å above one and clearly further from the slab, so an upright one counts. Any other is called flat, and can be tilted, puckered or even three-dimensional. Either may be a saddle. This method missed our own marks against measurements. In r²SCAN+rVV10, dimers' binding on metals had a median error of 47% (0.09 eV; always guessing the measured median gives 34%), too strong in 6 of 14, with the right sign in 10 of 11 changes over 0.1 eV. Lone atoms' binding, nearly all on metals, had a median error of 26% (0.53 eV; always guessing the measured median gives 15%), too strong in 21 of 26, with the right sign in 48 of 62 changes over 0.1 eV. Whether the flat cluster of six is the lower gave the observed wetting in 50 of 59 pairs, and wrongly said 'wets' in 9 and 'does not wet' in 0, while guessing that metals alone are wetted gets 50. No nitride, silica or passivated face was among these. The search can miss a form's lowest cluster, and the slab, its mesh or a sheet's cell can be too small. A search of twice the effort from another seed, on 25 random pairs whose surface mostly stays intact, ended over 0.1 eV lower for 8 of 129 structures and as much higher for 1 (by at most 1.2 eV, or 11% of that one's binding against free atoms). It found 6 forms that the first hadn't, and missed 3. With a denser mesh (and a metal one layer thicker) or a wider sheet, the binding per atom of 12 clusters of four against free atoms moved by at most 0.09 eV (2%). Heaped less flat moved by at most 0.11 eV (10% of its mean size), but for one case whose new search missed the lowest heap, by 2.0 eV."], "members": [{"member": "4 atoms", "note": "Its own record lists doubts.", "r²SCAN+rVV10": 3.16, "RPBE": 2.77, "PBEsol": 3.38}, {"member": "5 atoms", "note": "Its own record lists doubts.", "r²SCAN+rVV10": -0.04, "RPBE": -0.12, "PBEsol": 0.03}, {"member": "6 atoms", "note": "Its own record lists doubts.", "r²SCAN+rVV10": 1.25, "RPBE": 1.13, "PBEsol": 1.38}], "agreement": {"margin": 0.05, "all methods": {"on_each_member's_sign": {"agree": 2, "disagree": 0, "too_close_to_tell": 1}, "on_each_pair's_order": {"agree": 3, "disagree": 0}}, "RPBE against r²SCAN+rVV10": {"on_each_member's_sign": {"agree": 2, "disagree": 0, "too_close_to_tell": 1}, "on_each_pair's_order": {"agree": 3, "disagree": 0}, "mean_difference": -0.197, "mean_absolute_difference_as_percent_of_the_mean_size": 13.3, "mean_absolute_difference_in_changes_between_members_as_percent_of_their_mean_size": 9.7}, "PBEsol against r²SCAN+rVV10": {"on_each_member's_sign": {"agree": 2, "disagree": 0, "too_close_to_tell": 1}, "on_each_pair's_order": {"agree": 3, "disagree": 0}, "mean_difference": 0.14, "mean_absolute_difference_as_percent_of_the_mean_size": 9.4, "mean_absolute_difference_in_changes_between_members_as_percent_of_their_mean_size": 4.7}}}]}